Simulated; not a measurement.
{"formula": "Fr3NbF8", "space_group": "I-42m", "property": "Bader charges", "method": {"name": "r²SCAN, with Bader's analysis of the density", "program": "our DFT code", "known_error": "In our tests on over 100 crystals, our DFT code's and VASP's mean charges of an element differed by 0.01 e in the median, and by about 0.3 e at most, in perchlorates, where our DFT code's match a calculation with all the electrons."}, "notes": ["A Bader charge is not an oxidation state: in a salt it's usually smaller, and in an alloy it also counts how the atoms share the space.", "Our own script averages the atoms' charges, and gives any maximum of the density on a bond between two like atoms of a non-metal or metalloid to those atoms.", "The values leave out spin–orbit coupling.", "The remaining notes are on the crystal's structure and ground state.", "Nearly all the compounds of Fr from which the hull is built are copies of like elements' compounds, so a missing competing phase is likelier than usual.", "The gap of a halide in r²SCAN is typically 25 to 35% too narrow, by our tests."], "structure": {"cell": {"a": 7.283, "c": 9.216}, "sites": [["Fr", "2a", 0, 0, 0], ["Fr", "4d", 0, 0.5, 0.25], ["Nb", "2b", 0, 0, 0.5], ["F", "8i", 0.1157, 0.1157, 0.3206], ["F", "8i", 0.1863, 0.1863, 0.5623]], "relaxed_in": "r²SCAN", "starting_structure": "a guess, made by putting other elements into another crystal's structure, with its cell estimated from like compounds, by learned potentials and a fit to DFT's volumes"}, "values": {"mean_charges_e": {"Fr": 0.95, "Nb": 3.15, "F": -0.75}, "mean_basin_volumes_Å3": {"Fr": 40.1, "Nb": 8.1, "F": 14.5}}, "ground_state": {"method": "r²SCAN", "program": "our DFT code", "energy_above_hull_meV_per_atom": 0, "magnetic_order": "none"}, "run_times": {"this_property": ["Our DFT code, r²SCAN single point with Bader charges (12 atoms, 192 k-points): 55 s on 4 vCPUs (Intel Xeon)."]}}